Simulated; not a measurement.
{"material": "Pm-3m YbHg(110) on Fd-3m La₂Zr₂O₇(110)", "family": "metals on semiconductors and insulators", "design": {"substrate": "La2Zr2O7", "film": "YbHg", "fit": 1}, "method": "One abrupt interface between two stoichiometric slabs in vacuum, at 0 K, with the film strained to the substrate. Indices are on the axes of each space group's standard setting. Each crystal was relaxed beforehand in r²SCAN+rVV10 in VASP. The learned potential PET-MAD ranked its faces and endings, and with D3 chose the arrangement, and but for magnetic metals and some other magnets set the film's thinning and inner displacements and each slab's far face, which DFT holds as they are. r²SCAN+rVV10 in our DFT code (PAW, 480 eV, dipole correction) relaxed up to 6 Å on each side of the interface, and the same atoms of each slab alone, for up to three pairs of endings. The values are those of the pair with the highest work of separation less the cost of its two cuts, which is the potential's less what the bare slabs gain in DFT. Band edges are those of the unstrained bulk crystals in HSE06, plus any spin–orbit shift from r²SCAN in VASP, lined up by the atoms' potentials in each slab's middle, and followed to the interface along any field there.", "check_against_measurements": {"summary": "The barriers were compared with published measurements on 249 pairs, whatever face was measured and with a pair's two barriers related by its measured gap, and were 0.45 eV off for electrons and 0.53 for holes (root mean square), with the largest misses on wide gaps. Their differences between two substrates under one metal beat predicting none, though for electrons only narrowly without the gaps of over 5 eV, but those between two metals on one substrate didn't: they were 0.44 eV off against 0.38, though 70% of those measured at 0.2 eV or more had the right sign. The works were compared with those of 62 pairs, mostly from liquid drops on ceramics or glass and then raised by 28% (the median by which the solid metals' calculated surface energies exceed their liquids' measured surface tensions), and were 0.76 J/m² too high on average, most of all on nitrides, SiC and diamond, and their differences were worse than predicting none (1.04 against 0.54 J/m²). The dipole is unchecked. Where two metals' barriers were calculated to differ by 0.65 eV or more, the measured difference was typically a third of that, so a ranking of metals is the calculation's, and may not hold in real contacts. The 25 electron barriers that were calculated at 0.6 eV or less, with 1.5 eV or more for holes, were 0.5 eV too low on average. About a fifth of the library was added after this comparison: most of its magnets, ordered alloys and semimetals, every crystal of over 24 atoms, and those with Pr, Nd or a noble gas. Eleven electron barriers with those metals, seven of them Cr's, were then 0.77 eV off, or 0.43 without Cr on BN, which was 2.2 eV too low. Three more were stopped unfinished.", "properties": {"electron barrier": {"bar": "missed, with an error in a change of substrate of 0.63 eV, against a bar of 0.40 and 1.31 for predicting no change", "least_change_taken_as_resolved": "0.65 eV"}, "hole barrier": {"bar": "missed, with an error in a change of substrate of 0.80 eV, against a bar of 0.40 and 1.71 for predicting no change", "least_change_taken_as_resolved": "0.8 eV"}}, "failed": {"a barrier's change between two metals on one substrate": "an error of 0.44 eV, against a bar of 0.40 and 0.38 for predicting no change", "work of separation": "an error in a change of 1.04 J/m², against a bar of 0.45 and 0.54 for predicting no change"}}, "warnings": ["Nothing tests how far the two crystals would react in time, or whether this interface could be grown. Other faces, endings or oxygen contents can give very different values."], "caution": "Some of these results are doubtful; see the notes after them.", "substrate": {"formula": "La2Zr2O7", "space_group": "Fd-3m", "lattice_lengths_A": [10.784, 10.784, 10.784], "face": "(110)", "cells_in_the_ending": 1, "outer_planes_before_relaxing": "O₂, LaZr at 0.3 Å, O₂ at 0.7 Å, La₂Zr₂O₆ at 2.2 Å (the cut goes through a plane of O₄, and leaves it partly filled, with O₂)", "on_the_relaxed_bare_face": "each element's outermost atom lies at a depth of 0.0 Å for O, 0.2 Å for La and 0.3 Å for Zr", "hse06_gap_eV": 5.55, "r2scan_rvv10_gap_without_spin_orbit_coupling_eV": 4.49, "spin_orbit_coupling_included": true, "bare_ionisation_energy_eV": 6.65, "bare_electron_affinity_eV": 1.1}, "film": {"formula": "YbHg", "space_group": "Pm-3m", "lattice_lengths_A": [3.637, 3.637, 3.637], "face": "(110)", "cells_in_the_ending": 1, "outer_planes_before_relaxing": "YbHg, YbHg at 2.6 Å", "on_the_relaxed_bare_face": "each element's outermost atom lies at a depth of 0.0 Å for Yb and 0.1 Å for Hg", "note": "The lattice lengths are the unstrained crystal's, and the bare levels the strained film's.", "bare_work_function_eV": 3.24}, "fit": "4 cells of YbHg(110) on 1 of La₂Zr₂O₇(110), with [001] along [1-10], in 82.2 Å² and 150 atoms; the film is strained by +4.8% and +4.8% in the plane and −3.5% along its normal", "values": {"electron_barrier_eV": 1.16, "hole_barrier_eV": 4.39, "work_of_separation_J_per_m2": 1.03, "shortest_distance_across_A": 2.21, "interface_dipole_eV": 0.99}, "standard_errors": {}, "definitions": {"electron_barrier_eV": "The substrate's conduction edge less the Fermi level.", "hole_barrier_eV": "The Fermi level less the substrate's valence edge.", "work_of_separation_J_per_m2": "The energy to part the interface into two relaxed slabs, with the film still strained.", "shortest_distance_across_A": "The shortest distance between an atom of the substrate and one of the film.", "interface_dipole_eV": "How far joining raises the film's levels against the substrate's, from where a common vacuum level puts them."}, "search": ["the learned potential PET-MAD, with D3's dispersion, relaxed 32 placings, and has a work of separation of 0.91 J/m² for this one", "La₂Zr₂O₇ ends, before relaxing and in one cell of its face, in O₂, LaZr at 0.3 Å, O₂ at 0.7 Å, La₂Zr₂O₆ at 2.2 Å (the cut goes through a plane of O₄, and leaves it partly filled, with O₂)", "YbHg ends, before relaxing and in one cell of its face, in YbHg, YbHg at 2.6 Å", "the potential has no spin, and was given Ca in place of Yb"], "other_endings": [], "bonding": "shortest distance across 2.21 Å (Yb–O, the film's atom first); contacts within 1.17 times their covalent radii and 0.7 Å of both atoms' shortest: Yb–O 4.9 per nm² at 2.21–2.40 Å, Hg–Zr 1.2 per nm² at 2.88 Å, Hg–La 1.2 per nm² at 3.01 Å", "structure": {"cell_A": [[7.625, 0.0, 0.0], [0.0, 10.784, 0.0], [0.0, 0.0, 46.08]], "symbols": "O O La Zr O O La La Zr Zr O O O O O O O O O O La La Zr Zr O O O O La La Zr Zr O O O O O O O O O O La La Zr Zr O O O O La La Zr Zr O O O O O O O O O O La La Zr Zr O O O O La La Zr Zr O O O O O O O O O O La La Zr Zr O O O O La La Zr Zr O O O O O O O O La Zr O O Yb Hg Yb Hg Yb Hg Yb Hg Yb Hg Yb Hg Yb Hg Yb Hg Yb Hg Yb Hg Yb Hg Yb Hg Yb Hg Yb Hg Yb Hg Yb Hg Yb Hg Yb Hg Yb Hg Yb Hg", "substrate_atoms": 110, "positions_from_the_learned_potential_A": [[5.93, 8.13, 6.98], [1.7, 8.14, 6.98], [3.81, 9.62, 7.2], [7.62, 9.26, 7.3], [1.49, 0.01, 7.53], [6.13, 0.01, 7.53], [1.93, 6.74, 8.98], [5.7, 6.74, 8.98], [1.81, 1.2, 9.15], [5.82, 1.2, 9.14], [3.81, 8.34, 9.02], [0.0, 5.55, 9.13], [0.0, 2.13, 9.07], [3.81, 0.68, 8.85], [0.0, 8.57, 9.14], [3.81, 5.23, 9.06], [1.6, 10.75, 10.67], [2.25, 2.71, 10.52], [5.37, 2.71, 10.52], [6.03, 10.75, 10.67], [7.62, 4.05, 10.82], [3.81, 9.31, 11.06], [7.62, 9.36, 11.05], [3.81, 4.12, 10.83], [6.03, 8.11, 11.31], [5.38, 5.39, 11.34], [2.24, 5.39, 11.33], [1.6, 8.11, 11.31], [5.72, 1.35, 12.87], [1.91, 1.35, 12.87], [5.72, 6.74, 12.87], [1.91, 6.74, 12.87], [0.0, 2.7, 12.87], [3.81, 0.0, 12.87], [3.81, 7.63, 12.87], [0.0, 5.85, 12.87], [3.81, 3.16, 12.87], [0.0, 10.32, 12.87], [5.39, 5.39, 14.45], [6.05, 8.09, 14.45], [1.58, 8.09, 14.45], [2.23, 5.39, 14.45], [3.81, 9.44, 14.77], [0.0, 4.04, 14.77], [3.81, 4.04, 14.77], [0.0, 9.44, 14.77], [2.23, 2.7, 15.1], [1.58, 0.0, 15.1], [6.05, 0.0, 15.1], [5.39, 2.7, 15.1], [1.91, 6.74, 16.68], [5.72, 6.74, 16.68], [1.91, 1.35, 16.68], [5.72, 1.35, 16.68], [3.81, 8.09, 16.68], [0.0, 5.39, 16.68], [0.0, 2.23, 16.68], [3.81, 0.46, 16.68], [0.0, 8.55, 16.68], [3.81, 4.93, 16.68], [1.58, 0.0, 18.26], [2.23, 2.7, 18.26], [5.39, 2.7, 18.26], [6.05, 0.0, 18.26], [0.0, 4.04, 18.59], [3.81, 9.44, 18.59], [0.0, 9.44, 18.59], [3.81, 4.04, 18.59], [6.05, 8.09, 18.91], [5.39, 5.39, 18.91], [2.23, 5.39, 18.91], [1.58, 8.09, 18.91], [5.72, 1.35, 20.49], [1.91, 1.35, 20.49], [5.72, 6.74, 20.49], [1.91, 6.74, 20.49], [0.0, 2.7, 20.49], [3.81, 0.0, 20.49], [3.81, 7.63, 20.49], [0.0, 5.85, 20.49], [3.81, 3.16, 20.49], [0.0, 10.32, 20.49], [5.4, 5.37, 22.04], [6.04, 8.08, 22.09], [1.58, 8.09, 22.09], [2.22, 5.37, 22.04], [3.81, 9.33, 22.29], [7.62, 4.06, 22.51], [3.81, 4.13, 22.52], [7.62, 9.37, 22.34], [2.28, 2.72, 22.92], [1.61, 10.75, 22.69], [6.02, 10.76, 22.69], [5.35, 2.72, 22.93], [1.93, 6.73, 24.29], [5.7, 6.74, 24.29], [1.82, 1.2, 24.2], [5.8, 1.2, 24.2], [3.81, 8.25, 24.29], [0.0, 5.52, 24.23], [0.0, 2.07, 24.3], [3.81, 0.56, 24.42], [7.62, 8.78, 24.3], [3.82, 5.24, 24.27], [1.55, 0.19, 26.04], [6.08, 0.19, 26.04], [3.81, 9.6, 26.11], [7.62, 9.37, 26.25], [5.93, 8.11, 26.4], [1.69, 8.11, 26.4], [1.91, 6.99, 39.1], [3.81, 4.3, 39.0], [1.91, 4.3, 36.45], [3.82, 7.0, 36.54], [1.91, 6.99, 33.87], [3.82, 4.3, 33.87], [1.9, 4.28, 31.19], [3.82, 7.03, 31.12], [1.88, 7.14, 28.43], [3.82, 4.18, 28.66], [1.91, 1.6, 39.1], [3.81, 9.69, 39.0], [1.91, 9.69, 36.45], [3.82, 1.6, 36.54], [1.91, 1.6, 33.87], [3.82, 9.69, 33.87], [1.9, 9.7, 31.47], [3.82, 1.6, 30.99], [1.82, 1.34, 28.13], [3.82, 9.77, 29.19], [5.72, 6.99, 39.1], [7.63, 4.3, 39.0], [5.72, 4.3, 36.45], [0.0, 7.0, 36.54], [5.72, 6.99, 33.87], [0.0, 4.3, 33.87], [5.73, 4.28, 31.2], [0.01, 7.03, 31.13], [5.76, 7.14, 28.44], [7.62, 4.18, 28.63], [5.72, 1.6, 39.1], [7.63, 9.69, 39.0], [5.72, 9.69, 36.45], [0.0, 1.6, 36.54], [5.72, 1.6, 33.87], [0.0, 9.69, 33.87], [5.73, 9.7, 31.48], [0.01, 1.57, 30.96], [5.8, 1.34, 28.14], [0.0, 9.69, 29.16]], "relaxed_positions_A": [[5.93, 8.13, 6.98], [1.7, 8.14, 6.98], [3.81, 9.62, 7.2], [7.62, 9.26, 7.3], [1.49, 0.01, 7.53], [6.13, 0.01, 7.53], [1.93, 6.74, 8.98], [5.7, 6.74, 8.98], [1.81, 1.2, 9.15], [5.82, 1.2, 9.14], [3.81, 8.34, 9.02], [0.0, 5.55, 9.13], [0.0, 2.13, 9.07], [3.81, 0.68, 8.85], [0.0, 8.57, 9.14], [3.81, 5.23, 9.06], [1.6, 10.75, 10.67], [2.25, 2.71, 10.52], [5.37, 2.71, 10.52], [6.03, 10.75, 10.67], [7.62, 4.05, 10.82], [3.81, 9.31, 11.06], [7.62, 9.36, 11.05], [3.81, 4.12, 10.83], [6.03, 8.11, 11.31], [5.38, 5.39, 11.34], [2.24, 5.39, 11.33], [1.6, 8.11, 11.31], [5.72, 1.35, 12.87], [1.91, 1.35, 12.87], [5.72, 6.74, 12.87], [1.91, 6.74, 12.87], [0.0, 2.7, 12.87], [3.81, 0.0, 12.87], [3.81, 7.63, 12.87], [0.0, 5.85, 12.87], [3.81, 3.16, 12.87], [0.0, 10.32, 12.87], [5.39, 5.39, 14.45], [6.05, 8.09, 14.45], [1.58, 8.09, 14.45], [2.23, 5.39, 14.45], [3.81, 9.44, 14.77], [0.0, 4.04, 14.77], [3.81, 4.04, 14.77], [0.0, 9.44, 14.77], [2.23, 2.7, 15.1], [1.58, 0.0, 15.1], [6.05, 0.0, 15.1], [5.39, 2.7, 15.1], [1.91, 6.74, 16.68], [5.72, 6.74, 16.68], [1.91, 1.35, 16.68], [5.72, 1.35, 16.68], [3.81, 8.09, 16.68], [0.0, 5.39, 16.68], [0.0, 2.23, 16.68], [3.81, 0.46, 16.68], [0.0, 8.55, 16.68], [3.81, 4.93, 16.68], [1.58, 0.0, 18.26], [2.23, 2.7, 18.26], [5.39, 2.7, 18.26], [6.05, 0.0, 18.26], [0.0, 4.04, 18.59], [3.81, 9.44, 18.59], [0.0, 9.44, 18.59], [3.81, 4.04, 18.59], [6.05, 8.09, 18.91], [5.39, 5.39, 18.91], [2.23, 5.39, 18.91], [1.58, 8.09, 18.91], [5.72, 1.35, 20.49], [1.91, 1.35, 20.49], [5.72, 6.74, 20.49], [1.91, 6.74, 20.49], [0.0, 2.7, 20.49], [3.81, 0.0, 20.49], [3.81, 7.63, 20.49], [0.0, 5.85, 20.49], [3.81, 3.16, 20.49], [0.0, 10.32, 20.49], [5.4, 5.37, 22.03], [6.04, 8.09, 22.08], [1.58, 8.09, 22.08], [2.22, 5.37, 22.03], [3.81, 9.36, 22.35], [7.63, 4.04, 22.51], [3.81, 4.13, 22.52], [7.63, 9.37, 22.35], [2.26, 2.71, 22.86], [1.59, 10.77, 22.71], [6.04, 10.77, 22.71], [5.36, 2.71, 22.86], [1.93, 6.69, 24.32], [5.69, 6.69, 24.32], [1.86, 1.25, 24.21], [5.77, 1.25, 24.21], [3.81, 8.18, 24.3], [0.0, 5.51, 24.22], [0.0, 2.06, 24.26], [3.81, 0.42, 24.29], [7.63, 8.7, 24.3], [3.81, 5.21, 24.26], [1.54, 0.18, 26.03], [6.09, 0.18, 26.03], [3.81, 9.6, 26.09], [7.63, 9.37, 26.19], [5.95, 8.06, 26.42], [1.68, 8.06, 26.42], [1.91, 7.0, 38.79], [3.81, 4.3, 38.68], [1.91, 4.3, 36.13], [3.81, 7.0, 36.22], [1.91, 6.99, 33.55], [3.81, 4.3, 33.55], [1.93, 4.29, 30.95], [3.81, 6.95, 30.98], [1.86, 7.2, 28.45], [3.81, 4.04, 28.38], [1.91, 1.61, 38.79], [3.81, 9.69, 38.68], [1.91, 9.69, 36.13], [3.81, 1.61, 36.22], [1.91, 1.6, 33.55], [3.81, 9.69, 33.55], [1.89, 9.69, 31.27], [3.81, 1.64, 30.9], [1.85, 1.36, 28.1], [3.81, 9.81, 29.09], [5.72, 7.0, 38.79], [7.62, 4.3, 38.68], [5.72, 4.3, 36.13], [0.0, 7.0, 36.22], [5.72, 6.99, 33.55], [0.0, 4.3, 33.55], [5.7, 4.29, 30.95], [0.0, 6.97, 31.01], [5.76, 7.2, 28.45], [7.63, 4.26, 28.49], [5.72, 1.61, 38.79], [7.62, 9.69, 38.68], [5.72, 9.69, 36.13], [0.0, 1.61, 36.22], [5.72, 1.6, 33.55], [0.0, 9.69, 33.55], [5.74, 9.69, 31.27], [0.0, 1.62, 30.86], [5.78, 1.36, 28.1], [0.0, 9.74, 29.04]], "largest_force_eV_per_A": 0.03}, "notes_on_the_results": {"known_limit": "Against measurements of liquid metals on crystals with a gap, this method's works of separation did worse than predicting no change. They are those of ideal, clean faces, and can be many times the measured ones, above all on diamond, SiC and nitrides. Our DFT code often warns that a k-mesh, which is shifted off Γ, lacks the crystal's symmetry. For 107 bulk crystals with that warning, the HSE06 gaps were within 0.1 eV of VASP's. Its effect on the slabs is untested. ", "warnings": ["La₂Zr₂O₇'s bare levels, and so the dipole, are those of its partly filled plane, and may be far from a real surface's. So may the line-up, where the crystals hardly bond."]}, "run_times": ["structure search with the learned potential PET-MAD and D3 (150 atoms): 355 s on 16 vCPUs (AMD EPYC).", "r²SCAN+rVV10 potentials and edges of a bulk crystal in our DFT code (22 atoms): 9 s on 16 vCPUs (AMD EPYC).", "HSE06 band edges of a bulk crystal in our DFT code (22 atoms): 13 s on 60 vCPUs (AMD EPYC).", "r²SCAN+rVV10 relaxation of a slab in our DFT code, 3 runs (40 to 150 atoms): 413 to 4,474 s each on 16 vCPUs (AMD EPYC, Intel Xeon).", "r²SCAN+rVV10 single point of a slab in our DFT code (150 atoms): 1,342 s on 60 vCPUs (Intel Xeon).", "r²SCAN+rVV10 relaxation of a slab in our DFT code (110 atoms): 81 s on 16 vCPUs (AMD EPYC).", "r²SCAN+rVV10 single point of a slab in our DFT code (110 atoms): 150 s on 16 vCPUs (AMD EPYC).", "r²SCAN+rVV10 single point of a slab in our DFT code (40 atoms): 203 s on 16 vCPUs (AMD EPYC)."]}